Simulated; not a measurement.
{"series": "Ru clusters on α-cristobalite SiO₂(101) with 2.4 OSiMe₃ and 2.4 OH per nm²", "what_changes": "the number of atoms", "about": "These values are gathered from the members' own records, and the series may have further members that aren't given here. A pair of members is compared in the methods that have both. The methods disagree on it if two put it in opposite orders, each by more than any stated margin, and it's otherwise too close to tell if one is within that margin. Signs are counted likewise. A percentage is null where the mean size is within the margin. Agreement between methods doesn't show that they're right.", "quantities": [{"quantity": "heaped less flat, for the whole cluster (positive if flat is lower), in eV", "methods_and_checks": ["Slab DFT in our DFT code, on the lowest flat and heaped clusters that a search with learned potentials and DFT found. Each semilocal method relaxed those, and any hybrid's or VASP's values are single points. A positive binding is a gain. One that breaks or much stretches a bond of the slab counts as reacted, and is used only where no other was found, or where most clusters react. A cluster is heaped if an atom sits on top of others, or stands over 1.2 Å above one and clearly further from the slab, so an upright one counts. Any other is called flat, and can be tilted, puckered or even three-dimensional. Either may be a saddle. This method missed our own marks against measurements. In r²SCAN+rVV10, dimers' binding on metals had a median error of 47% (0.09 eV; always guessing the measured median gives 34%), too strong in 6 of 14, with the right sign in 10 of 11 changes over 0.1 eV. Lone atoms' binding, nearly all on metals, had a median error of 26% (0.53 eV; always guessing the measured median gives 15%), too strong in 21 of 26, with the right sign in 48 of 62 changes over 0.1 eV. Whether the flat cluster of six is the lower gave the observed wetting in 50 of 59 pairs, and wrongly said 'wets' in 9 and 'does not wet' in 0, while guessing that metals alone are wetted gets 50. No nitride, silica or passivated face was among these. The search can miss a form's lowest cluster, and the slab, its mesh or a sheet's cell can be too small. A search of twice the effort from another seed, on 25 random pairs whose surface mostly stays intact, ended over 0.1 eV lower for 8 of 129 structures and as much higher for 1 (by at most 1.2 eV, or 11% of that one's binding against free atoms). It found 6 forms that the first hadn't, and missed 3. With a denser mesh (and a metal one layer thicker) or a wider sheet, the binding per atom of 12 clusters of four against free atoms moved by at most 0.09 eV (2%). Heaped less flat moved by at most 0.11 eV (10% of its mean size), but for one case whose new search missed the lowest heap, by 2.0 eV."], "members": [{"member": "2 atoms", "note": "Its flat form's atoms differ in height by 1.2 Å, so that form isn't a level layer. A reacted structure lies 1.9 eV lower in r²SCAN+rVV10. Its own record lists doubts.", "r²SCAN+rVV10": 0.19, "PBEsol": 0.39, "rev-vdW-DF2": 0.16, "HSE06+D3(BJ)": 0.19}, {"member": "3 atoms", "note": "Its flat form's atoms differ in height by 1.2 Å, so that form isn't a level layer. Its own record lists doubts.", "r²SCAN+rVV10": -0.02, "PBEsol": 0.03, "rev-vdW-DF2": -0.01}, {"member": "4 atoms", "note": "Its flat form's atoms differ in height by 1.3 Å, so that form isn't a level layer. Its own record lists doubts.", "r²SCAN+rVV10": 0.07, "PBEsol": 0.05, "rev-vdW-DF2": 0.1, "HSE06+D3(BJ)": -0.02}], "agreement": {"margin": 0.05, "all methods": {"on_each_member's_sign": {"agree": 1, "disagree": 0, "too_close_to_tell": 2}, "on_each_pair's_order": {"agree": 2, "disagree": 0, "too_close_to_tell": 1}}, "PBEsol against r²SCAN+rVV10": {"on_each_member's_sign": {"agree": 1, "disagree": 0, "too_close_to_tell": 2}, "on_each_pair's_order": {"agree": 2, "disagree": 0, "too_close_to_tell": 1}, "mean_difference": 0.0767, "mean_absolute_difference_as_percent_of_the_mean_size": 96.4, "mean_absolute_difference_in_changes_between_members_as_percent_of_their_mean_size": 104.8}, "rev-vdW-DF2 against r²SCAN+rVV10": {"on_each_member's_sign": {"agree": 2, "disagree": 0, "too_close_to_tell": 1}, "on_each_pair's_order": {"agree": 3, "disagree": 0}, "mean_difference": 0.00333, "mean_absolute_difference_as_percent_of_the_mean_size": 25.0, "mean_absolute_difference_in_changes_between_members_as_percent_of_their_mean_size": 28.6}, "HSE06+D3(BJ) against r²SCAN+rVV10": {"on_each_member's_sign": {"agree": 1, "disagree": 0, "too_close_to_tell": 1}, "on_each_pair's_order": {"agree": 1, "disagree": 0}, "mean_difference": -0.045, "mean_absolute_difference_as_percent_of_the_mean_size": 34.6, "mean_absolute_difference_in_changes_between_members_as_percent_of_their_mean_size": 75.0}}}, {"quantity": "binding of the last atom, against a lone adatom, in eV", "methods_and_checks": ["Slab DFT in our DFT code, on the lowest flat and heaped clusters that a search with learned potentials and DFT found. Each semilocal method relaxed those, and any hybrid's or VASP's values are single points. A positive binding is a gain. One that breaks or much stretches a bond of the slab counts as reacted, and is used only where no other was found, or where most clusters react. A cluster is heaped if an atom sits on top of others, or stands over 1.2 Å above one and clearly further from the slab, so an upright one counts. Any other is called flat, and can be tilted, puckered or even three-dimensional. Either may be a saddle. This method missed our own marks against measurements. In r²SCAN+rVV10, dimers' binding on metals had a median error of 47% (0.09 eV; always guessing the measured median gives 34%), too strong in 6 of 14, with the right sign in 10 of 11 changes over 0.1 eV. Lone atoms' binding, nearly all on metals, had a median error of 26% (0.53 eV; always guessing the measured median gives 15%), too strong in 21 of 26, with the right sign in 48 of 62 changes over 0.1 eV. Whether the flat cluster of six is the lower gave the observed wetting in 50 of 59 pairs, and wrongly said 'wets' in 9 and 'does not wet' in 0, while guessing that metals alone are wetted gets 50. No nitride, silica or passivated face was among these. The search can miss a form's lowest cluster, and the slab, its mesh or a sheet's cell can be too small. A search of twice the effort from another seed, on 25 random pairs whose surface mostly stays intact, ended over 0.1 eV lower for 8 of 129 structures and as much higher for 1 (by at most 1.2 eV, or 11% of that one's binding against free atoms). It found 6 forms that the first hadn't, and missed 3. With a denser mesh (and a metal one layer thicker) or a wider sheet, the binding per atom of 12 clusters of four against free atoms moved by at most 0.09 eV (2%). Heaped less flat moved by at most 0.11 eV (10% of its mean size), but for one case whose new search missed the lowest heap, by 2.0 eV."], "members": [{"member": "2 atoms", "note": "Its flat form's atoms differ in height by 1.2 Å, so that form isn't a level layer. A reacted structure lies 1.9 eV lower in r²SCAN+rVV10. Its own record lists doubts.", "r²SCAN+rVV10": 2.24, "PBEsol": 2.0, "rev-vdW-DF2": 2.66, "HSE06+D3(BJ)": 1.81}, {"member": "3 atoms", "note": "Its flat form's atoms differ in height by 1.2 Å, so that form isn't a level layer. Its own record lists doubts.", "r²SCAN+rVV10": 3.42, "PBEsol": 3.39, "rev-vdW-DF2": 3.57}, {"member": "4 atoms", "note": "Its flat form's atoms differ in height by 1.3 Å, so that form isn't a level layer. Its own record lists doubts.", "r²SCAN+rVV10": 3.24, "PBEsol": 3.95, "rev-vdW-DF2": 4.05}, {"member": "5 atoms", "note": "A reacted structure lies 1.3 eV lower in r²SCAN+rVV10. Its own record lists doubts.", "r²SCAN+rVV10": 3.32, "PBEsol": 4.48, "rev-vdW-DF2": 4.09}, {"member": "6 atoms", "note": "Its own record lists doubts.", "r²SCAN+rVV10": 3.89, "PBEsol": 3.31, "rev-vdW-DF2": 4.04}], "agreement": {"margin": 0.05, "all methods": {"on_each_member's_sign": {"agree": 5, "disagree": 0}, "on_each_pair's_order": {"agree": 4, "disagree": 5, "too_close_to_tell": 1}}, "PBEsol against r²SCAN+rVV10": {"on_each_member's_sign": {"agree": 5, "disagree": 0}, "on_each_pair's_order": {"agree": 5, "disagree": 5}, "mean_difference": 0.204, "mean_absolute_difference_as_percent_of_the_mean_size": 16.9, "mean_absolute_difference_in_changes_between_members_as_percent_of_their_mean_size": 127.3}, "rev-vdW-DF2 against r²SCAN+rVV10": {"on_each_member's_sign": {"agree": 5, "disagree": 0}, "on_each_pair's_order": {"agree": 5, "disagree": 2, "too_close_to_tell": 3}, "mean_difference": 0.46, "mean_absolute_difference_as_percent_of_the_mean_size": 14.3, "mean_absolute_difference_in_changes_between_members_as_percent_of_their_mean_size": 55.7}}}, {"quantity": "energy per atom over the bulk metal, in eV", "methods_and_checks": ["Slab DFT in our DFT code, on the lowest flat and heaped clusters that a search with learned potentials and DFT found. Each semilocal method relaxed those, and any hybrid's or VASP's values are single points. A positive binding is a gain. One that breaks or much stretches a bond of the slab counts as reacted, and is used only where no other was found, or where most clusters react. A cluster is heaped if an atom sits on top of others, or stands over 1.2 Å above one and clearly further from the slab, so an upright one counts. Any other is called flat, and can be tilted, puckered or even three-dimensional. Either may be a saddle. This method missed our own marks against measurements. In r²SCAN+rVV10, dimers' binding on metals had a median error of 47% (0.09 eV; always guessing the measured median gives 34%), too strong in 6 of 14, with the right sign in 10 of 11 changes over 0.1 eV. Lone atoms' binding, nearly all on metals, had a median error of 26% (0.53 eV; always guessing the measured median gives 15%), too strong in 21 of 26, with the right sign in 48 of 62 changes over 0.1 eV. Whether the flat cluster of six is the lower gave the observed wetting in 50 of 59 pairs, and wrongly said 'wets' in 9 and 'does not wet' in 0, while guessing that metals alone are wetted gets 50. No nitride, silica or passivated face was among these. The search can miss a form's lowest cluster, and the slab, its mesh or a sheet's cell can be too small. A search of twice the effort from another seed, on 25 random pairs whose surface mostly stays intact, ended over 0.1 eV lower for 8 of 129 structures and as much higher for 1 (by at most 1.2 eV, or 11% of that one's binding against free atoms). It found 6 forms that the first hadn't, and missed 3. With a denser mesh (and a metal one layer thicker) or a wider sheet, the binding per atom of 12 clusters of four against free atoms moved by at most 0.09 eV (2%). Heaped less flat moved by at most 0.11 eV (10% of its mean size), but for one case whose new search missed the lowest heap, by 2.0 eV."], "members": [{"member": "2 atoms", "note": "Its flat form's atoms differ in height by 1.2 Å, so that form isn't a level layer. A reacted structure lies 1.9 eV lower in r²SCAN+rVV10. Its own record lists doubts.", "r²SCAN+rVV10": 4.63, "PBEsol": 5.05, "rev-vdW-DF2": 4.76}, {"member": "3 atoms", "note": "Its flat form's atoms differ in height by 1.2 Å, so that form isn't a level layer. Its own record lists doubts.", "r²SCAN+rVV10": 3.87, "PBEsol": 4.25, "rev-vdW-DF2": 4.02}, {"member": "4 atoms", "note": "Its flat form's atoms differ in height by 1.3 Å, so that form isn't a level layer. Its own record lists doubts.", "r²SCAN+rVV10": 3.53, "PBEsol": 3.71, "rev-vdW-DF2": 3.52}, {"member": "5 atoms", "note": "A reacted structure lies 1.3 eV lower in r²SCAN+rVV10. Its own record lists doubts.", "r²SCAN+rVV10": 3.31, "PBEsol": 3.28, "rev-vdW-DF2": 3.22}, {"member": "6 atoms", "note": "Its own record lists doubts.", "r²SCAN+rVV10": 3.07, "PBEsol": 3.19, "rev-vdW-DF2": 3.03}], "agreement": {"margin": 0.04, "all methods": {"on_each_member's_sign": {"agree": 5, "disagree": 0}, "on_each_pair's_order": {"agree": 10, "disagree": 0}}, "PBEsol against r²SCAN+rVV10": {"on_each_member's_sign": {"agree": 5, "disagree": 0}, "on_each_pair's_order": {"agree": 10, "disagree": 0}, "mean_difference": 0.214, "mean_absolute_difference_as_percent_of_the_mean_size": 6.1, "mean_absolute_difference_in_changes_between_members_as_percent_of_their_mean_size": 31.5}, "rev-vdW-DF2 against r²SCAN+rVV10": {"on_each_member's_sign": {"agree": 5, "disagree": 0}, "on_each_pair's_order": {"agree": 10, "disagree": 0}, "mean_difference": 0.028, "mean_absolute_difference_as_percent_of_the_mean_size": 2.3, "mean_absolute_difference_in_changes_between_members_as_percent_of_their_mean_size": 17.7}}}]}